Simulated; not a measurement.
{"reaction": "NbH3Cl2 + H2 → NbH4Cl + HCl", "what": "Hydrogenolysis in the gas: one H of H2 takes the place of Cl on Nb, and that leaves with the other.", "about": "One reaction of two uncharged molecules in the gas. The first is a precursor for atomic layer or chemical vapour deposition, a fragment of one or the product of its earlier exchanges, and the other a co-reactant, etchant, by-product or radical that it may meet. Such reactions run where doses overlap, and are only analogues of those on a surface. The reaction was listed by rule, so the same pair may react faster in another way, and its molecules may never have been made. Each is taken as a monomer, though some, such as BH3 and many of Al's, dimerise. Formulas show which atoms are joined, and no multiple bonds.", "method": {"program": "PySCF 2.15.1, in Gaussian basis sets with density fitting. Elements beyond Kr have scalar-relativistic core potentials, and lighter ones no relativity.", "search": "The learned potential OrbMol-v2 searched each molecule's shapes, conformers and spins. It sought the path from random guesses with the bonds half made, and by drawing the free molecules together, and followed each saddle down on both sides. Isomers of one complex are taken to interconvert freely.", "structures": "The lowest few forms of each molecule and the lowest path's saddles were relaxed in ωB97X-D3(BJ), in def2-TZVP with def2-SVP on C and H. So were that path's intermediates, and the reactants' complex and the deepest one where the potential binds them by over 34 kJ/mol, in one whole spin. That functional also gave the harmonic vibrations (by finite differences), the dipoles, the Mayer bond orders and the Hirshfeld charges, whose free atoms are spherical, spin-restricted Hartree–Fock ones.", "energies": "Single points on those structures in def2-TZVPD, with no counterpoise correction. ωB97M-V is the main method, and each molecule has the spin that is lowest in it. Open shells are unrestricted, and so is a singlet saddle, pair's complex or molecule with a partly filled d shell, where ωB97X-D3(BJ) finds that lower. Those states were tested for stability only in that functional, from which the others start. The d⁰ molecules of Cr, Ru and Os were tested too, unless a doubt says otherwise, but are taken as open shells only where all four functionals prefer that by 8 kJ/mol or more, since exact exchange favours it. Other singlet molecules are restricted and untested. r²SCAN has no exact exchange, and usually puts barriers too low. Spin–orbit coupling is left out, but for the levels of free O, OH and halogen atoms, which are from separate first-order PBE0 runs in our DFT code.", "CCSD(T)": "On restricted Hartree–Fock orbitals with a frozen core, in def2-TZVPP, plus MP2's change on going to def2-QZVPP. It isn't extrapolated to a complete basis. Transition metals' outer s and p shells, and the d shells of Ga to Br and In to I, are correlated in these valence bases with no counterpoise correction, which overbinds their saddles and complexes (by up to 26 kJ/mol, or 39%, in a few tests in MP2).", "thermal_terms": "Ideal gases at 1 bar, of rigid rotors with unscaled harmonic vibrations, each in one conformer. The entropy of modes under about 100 cm⁻¹ is damped by Grimme's formula. All the methods share these terms.", "rates": "Transition-state theory from the free reactants over each saddle, with Eckart's tunnelling. That is in series with their meeting, as hard spheres 5 Å across, and with the products' parting, by detailed balance with such a meeting (or for a single product, with its falling apart at kT/h). They're forward rates, in the limit of high pressure, with any complex in a steady state. An error of 10 kJ/mol changes one eightfold at 300 °C. The shared entropies' error can be tenfold too, and isn't in the spread."}, "known_errors": ["Against measurements on small molecules, ωB97M-V missed three of our five marks. Its reaction enthalpies are off by 7 kJ/mol on average (8%) in 27 cases with no transition metal, which passed, and by 20 (24%) in 14 with one, which missed. Its 16 rates of abstraction are off threefold on average, which passed. Its 12 other rates are off twentyfold, and their changes between like cases by 106%, which missed. The worst are its only two of transition metals: Ti(NMe2)4 with NH3 is ten million times too slow, for no known reason, and Fe(CO)4 with H2, which changes spin, 20,000 times too fast. Its 20 activation energies are off by 7 kJ/mol (42%), which missed. In that order CCSD(T), which lacks that Ti case, is off by 6%, 16%, elevenfold, eightfold and 21%. Four more cases have no calculated rate. Nearly all the rates are of silanes and germanes, and none is of Mo, W, Ru, Rh or Ir, nor of an exchange between centres, a silylation, an addition to an oxo or a transfer of O.", "In 47 random cases with a rate, most of them small, a separate search from other random starts gave one over ten times higher in 1 (2%), by 300,000 times, and over ten times lower in 2.", "DFT refines only the potential's lowest saddle for a stage, unless that fails. "], "molecules": {"NbH3Cl2": {"spin": "singlet", "reacting_bonds": ["Nb–Cl 2.26 Å, order 1.11"], "charges_e": ["Nb +0.62"], "dipole_D": 0.76, "symmetry_number": 2}, "H2": {"spin": "singlet", "reacting_bonds": ["H–H 0.76 Å, order 1.00"], "dipole_D": 0.0, "symmetry_number": 2}, "NbH4Cl": {"spin": "singlet", "reacting_bonds": ["Nb–H 1.78 Å, order 0.96"], "charges_e": ["Nb +0.66"], "dipole_D": 0.9, "symmetry_number": 1}, "HCl": {"spin": "singlet", "reacting_bonds": ["H–Cl 1.28 Å, order 0.99"], "dipole_D": 1.26, "symmetry_number": 1}}, "reaction_enthalpy_at_298_K_kJ_mol": {"ωB97M-V": 194.9, "PW6B95-D3(BJ)": 202.2, "PBE0-D3(BJ)": 198.8, "r²SCAN-D4": 210.1, "CCSD(T)": 205.3, "range": "15.2 kJ/mol, 8% of their mean size", "signs": "agree"}, "of_which_zero_point_kJ_mol": 1.9, "reaction_entropy_at_298_K_J_mol_K": 32.6, "ωB97M-V_reaction_free_energy_at_1_bar_kJ_mol": {"100 °C": 182.7, "200 °C": 179.4, "300 °C": 176.3, "400 °C": 173.2}, "paths": [{"whole_spin": "singlet", "tries": 64, "path": "The lowest found. A lower one may exist.", "stages": [{"no_barrier": "On the potential the free products can fall together into the reactants' complex with no barrier. ωB97X-D3(BJ) single points at 20 places on that approach, from +1 to -214 kJ/mol over those molecules in their lowest spins, show none over 4 kJ/mol, though one between two of them wouldn't show, and that functional and basis tend to bind more than ωB97M-V does."}], "lowest_complexes_found": [{"what": "the products' complex", "enthalpy_over_the_free_reactants_at_298_K_kJ_mol": {"ωB97M-V": 147.5, "PW6B95-D3(BJ)": 154.4, "PBE0-D3(BJ)": 145.6, "r²SCAN-D4": 156.4, "range": "10.8 kJ/mol, 7% of their mean size", "signs": "agree"}, "entropy_at_298_K_J_mol_K": -101.0, "parting": ["Nb–Cl 2.61 Å, order 0.39", "H–H 2.62 Å, order 0.00"], "forming": ["Nb–H 1.75 Å, order 0.97", "H–Cl 1.29 Å, order 0.94"], "charge_on_the_first_reactants_atoms_e": 0.0}]}], "rates": {"no_saddle": "The methods enter only by the reaction's free energy, so their agreement says nothing of the rate's error.", "°C": [100, 200, 300, 400], "log10_rate_constant_cm3_per_molecule_and_s": {"ωB97M-V": [-35.0, -29.1, -25.4, -22.7], "PW6B95-D3(BJ)": [-36.0, -29.9, -26.0, -23.3], "PBE0-D3(BJ)": [-35.5, -29.6, -25.7, -23.0], "r²SCAN-D4": [-37.1, -30.8, -26.7, -23.9], "CCSD(T)": [-36.4, -30.3, -26.3, -23.5], "range": [2.1, 1.7, 1.3, 1.2]}, "ωB97M-V_log10_chance_per_collision": [-26.1, -20.4, -16.6, -14.0], "ωB97M-V_limited_at_300_°C_by": "the products' parting, so this is only a ceiling, and the need to line up can make the real rate far lower"}, "run_times": ["search over shapes, conformers and spins, with the learned potential OrbMol-v2, 4 runs (2 to 6 atoms): 10 to 40 s each on 4 vCPUs (AMD EPYC, Intel Xeon).", "ωB97X-D3(BJ) relaxations and vibrations, and single points in four functionals, in PySCF, 4 runs (2 to 6 atoms): 8 to 125 s each on 4 vCPUs (AMD EPYC).", "search for forms with the ligands in other places, with the learned potential OrbMol-v2, 2 runs (6 atoms): 18 to 25 s each on 4 vCPUs (AMD EPYC).", "ωB97X-D3(BJ) relaxations and vibrations, and single points in four functionals, in PySCF, 2 runs (6 atoms): 107 to 110 s each on 8 vCPUs (AMD EPYC).", "search for a reaction's path, with the learned potential OrbMol-v2 (8 atoms): 168 s on 16 vCPUs (AMD EPYC).", "ωB97X-D3(BJ) single points along a path, in PySCF (8 atoms): 106 s on 4 vCPUs (AMD EPYC).", "ωB97X-D3(BJ) relaxation of a complex, its vibrations, and single points in four functionals, in PySCF (8 atoms): 273 s on 4 vCPUs (AMD EPYC).", "CCSD(T) in a triple-zeta basis, and MP2 in that and a quadruple-zeta one, in PySCF (6 atoms): 133 s on 8 vCPUs (AMD EPYC).", "CCSD(T) in a triple-zeta basis, and MP2 in that and a quadruple-zeta one, in PySCF, 3 runs (2 to 6 atoms): 4 to 100 s each on 4 vCPUs (AMD EPYC)."]}